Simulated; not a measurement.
{"series": "N replaced by 3 X (0.7 per nm², or 1/3 for each (1×1) cell of the unreconstructed face), on a rearranged form of bare β-Si₃N₄(0001)", "what_changes": "the halogen X", "about": "These values are gathered from the members' own records, and the series may have further members that aren't given here. A pair of members is compared in the methods that have both. The methods disagree on it if two put it in opposite orders, each by more than any stated margin, and it's otherwise too close to tell if one is within that margin. Signs are counted likewise. A percentage is null where the mean size is within the margin. Agreement between methods doesn't show that they're right.", "quantities": [{"quantity": "the mean energy of N(surface) + 3 HX(g) → 3 X(surface) + NH₃(g), in eV", "methods_and_checks": ["r²SCAN+rVV10, on the lowest structures that a search on learned potentials and DFT's relaxations found. A mean or a change counts from the starting surface. RPBE, rev-vdW-DF2 and HSE06 are single points on the r²SCAN+rVV10 structures and lattice, and of those only rev-vdW-DF2 has dispersion. The cell keeps the untreated lattice, so a modified layer can be strained. Energies have no zero-point, thermal or spin–orbit terms, and none is a barrier. These values haven't been checked against measurements. The starting surface is a rearranged form, which a search with nothing added found below the surface as it was first made."], "members": [{"member": "F", "note": "Back bonds broken in the cell, besides those of the atoms that were exchanged: 2. Added atoms that lie beneath a neighbour: 0. Atoms other than H, N, O, S and halogens that lie over 1.2 Å from the starting places that they best match: 1 Si (up to 1.5 Å). New bonds among the surface's own atoms: 1 Si–N.", "r²SCAN+rVV10": -8.34, "RPBE": -7.04, "rev-vdW-DF2": -7.42, "HSE06": -7.96}, {"member": "Cl", "note": "Back bonds broken in the cell, besides those of the atoms that were exchanged: 2. Added atoms that lie beneath a neighbour: 0. Atoms other than H, N, O, S and halogens that lie over 1.2 Å from the starting places that they best match: 1 Si (up to 1.5 Å). New bonds among the surface's own atoms: 1 Si–N.", "r²SCAN+rVV10": -6.64, "RPBE": -5.28, "rev-vdW-DF2": -5.92, "HSE06": -6.24}, {"member": "Br", "note": "Back bonds broken in the cell, besides those of the atoms that were exchanged: 2. Added atoms that lie beneath a neighbour: 0. Atoms other than H, N, O, S and halogens that lie over 1.2 Å from the starting places that they best match: 1 Si (up to 1.5 Å). New bonds among the surface's own atoms: 1 Si–N.", "r²SCAN+rVV10": -6.45, "RPBE": -5.05, "rev-vdW-DF2": -5.75, "HSE06": -6.01}], "agreement": {"margin": 0.03, "all methods": {"on_each_member's_sign": {"agree": 3, "disagree": 0}, "on_each_pair's_order": {"agree": 3, "disagree": 0}}, "RPBE against r²SCAN+rVV10": {"on_each_member's_sign": {"agree": 3, "disagree": 0}, "on_each_pair's_order": {"agree": 3, "disagree": 0}, "mean_difference": 1.35, "mean_absolute_difference_as_percent_of_the_mean_size": 18.9, "mean_absolute_difference_in_changes_between_members_as_percent_of_their_mean_size": 5.3}, "rev-vdW-DF2 against r²SCAN+rVV10": {"on_each_member's_sign": {"agree": 3, "disagree": 0}, "on_each_pair's_order": {"agree": 3, "disagree": 0}, "mean_difference": 0.78, "mean_absolute_difference_as_percent_of_the_mean_size": 10.9, "mean_absolute_difference_in_changes_between_members_as_percent_of_their_mean_size": 11.6}, "HSE06 against r²SCAN+rVV10": {"on_each_member's_sign": {"agree": 3, "disagree": 0}, "on_each_pair's_order": {"agree": 3, "disagree": 0}, "mean_difference": 0.407, "mean_absolute_difference_as_percent_of_the_mean_size": 5.7, "mean_absolute_difference_in_changes_between_members_as_percent_of_their_mean_size": 3.2}}}, {"quantity": "the rise of the vacuum level over the slab's inside, in eV", "methods_and_checks": ["r²SCAN+rVV10, on the lowest structures that a search on learned potentials and DFT's relaxations found. A mean or a change counts from the starting surface. RPBE, rev-vdW-DF2 and HSE06 are single points on the r²SCAN+rVV10 structures and lattice, and of those only rev-vdW-DF2 has dispersion. The cell keeps the untreated lattice, so a modified layer can be strained. Energies have no zero-point, thermal or spin–orbit terms, and none is a barrier. These values haven't been checked against measurements. The starting surface is a rearranged form, which a search with nothing added found below the surface as it was first made. A rebuilt layer's shift of levels depends on the structure that its search ended in, which all the methods share. In 76 such layers a second search moved it by a mean 22% (0.24 eV) in r²SCAN+rVV10, and by up to 2 eV, with a change of sign. It moved 78 plain overlayers' shifts by a mean 4%, and seven of those by 0.05 to 0.5 eV."], "members": [{"member": "F", "r²SCAN+rVV10": 0.27, "RPBE": 0.27, "rev-vdW-DF2": 0.26, "HSE06": 0.3}, {"member": "Cl", "r²SCAN+rVV10": 0.17, "RPBE": 0.18, "rev-vdW-DF2": 0.15, "HSE06": 0.19}, {"member": "Br", "r²SCAN+rVV10": 0.16, "RPBE": 0.16, "rev-vdW-DF2": 0.12, "HSE06": 0.17}], "agreement": {"margin": 0.03, "all methods": {"on_each_member's_sign": {"agree": 3, "disagree": 0}, "on_each_pair's_order": {"agree": 2, "disagree": 0, "too_close_to_tell": 1}}, "RPBE against r²SCAN+rVV10": {"on_each_member's_sign": {"agree": 3, "disagree": 0}, "on_each_pair's_order": {"agree": 2, "disagree": 0, "too_close_to_tell": 1}, "mean_difference": 0.00333, "mean_absolute_difference_as_percent_of_the_mean_size": 1.7, "mean_absolute_difference_in_changes_between_members_as_percent_of_their_mean_size": 9.1}, "rev-vdW-DF2 against r²SCAN+rVV10": {"on_each_member's_sign": {"agree": 3, "disagree": 0}, "on_each_pair's_order": {"agree": 2, "disagree": 0, "too_close_to_tell": 1}, "mean_difference": -0.0233, "mean_absolute_difference_as_percent_of_the_mean_size": 11.7, "mean_absolute_difference_in_changes_between_members_as_percent_of_their_mean_size": 27.3}, "HSE06 against r²SCAN+rVV10": {"on_each_member's_sign": {"agree": 3, "disagree": 0}, "on_each_pair's_order": {"agree": 2, "disagree": 0, "too_close_to_tell": 1}, "mean_difference": 0.02, "mean_absolute_difference_as_percent_of_the_mean_size": 10.0, "mean_absolute_difference_in_changes_between_members_as_percent_of_their_mean_size": 18.2}}}]}